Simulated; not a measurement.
{"series": "The 180° wall on (11-20), the armchair inversion boundary, in bulk GaP that is strained across its polar axis", "what_changes": "the biaxial strain", "about": "These values are gathered from the members' own records, and the series may have further members that aren't given here. A pair of members is compared in the methods that have both. The methods disagree on it if two put it in opposite orders, each by more than any stated margin, and it's otherwise too close to tell if one is within that margin. Signs are counted likewise. A percentage is null where the mean size is within the margin. Agreement between methods doesn't show that they're right.", "quantities": [{"quantity": "the wall's energy, in mJ/m²", "methods_and_checks": ["Plane-wave PAW DFT at 0 K in the DFT code. r²SCAN+rVV10, r²SCAN and PBEsol each have their own structures, and the LDA and HSE06 are single points on the first's, scaled to their own lattices. No directly measured wall energy was found to check these against."], "members": [{"member": "−3%", "r²SCAN+rVV10": 381.3, "r²SCAN": 356.5, "PBEsol": 338.9, "LDA": 366.5, "HSE06": 340.6}, {"member": "0%", "r²SCAN+rVV10": 314.6, "r²SCAN": 293.7, "PBEsol": 279.1, "LDA": 302.8, "HSE06": 280.8}, {"member": "+3%", "note": "In PBEsol: On the shifted k-mesh the wall's energy differs by +7 mJ/m² (3%).", "r²SCAN+rVV10": 248.8, "r²SCAN": 231.6, "PBEsol": 218.1, "LDA": 237.6, "HSE06": 221.4}], "agreement": {"margin": 2.0, "all methods": {"on_each_member's_sign": {"agree": 3, "disagree": 0}, "on_each_pair's_order": {"agree": 3, "disagree": 0}}, "r²SCAN against r²SCAN+rVV10": {"on_each_member's_sign": {"agree": 3, "disagree": 0}, "on_each_pair's_order": {"agree": 3, "disagree": 0}, "mean_difference": -21.0, "mean_absolute_difference_as_percent_of_the_mean_size": 6.7, "mean_absolute_difference_in_changes_between_members_as_percent_of_their_mean_size": 5.7}, "PBEsol against r²SCAN+rVV10": {"on_each_member's_sign": {"agree": 3, "disagree": 0}, "on_each_pair's_order": {"agree": 3, "disagree": 0}, "mean_difference": -36.2, "mean_absolute_difference_as_percent_of_the_mean_size": 11.5, "mean_absolute_difference_in_changes_between_members_as_percent_of_their_mean_size": 8.8}, "LDA against r²SCAN+rVV10": {"on_each_member's_sign": {"agree": 3, "disagree": 0}, "on_each_pair's_order": {"agree": 3, "disagree": 0}, "mean_difference": -12.6, "mean_absolute_difference_as_percent_of_the_mean_size": 4.0, "mean_absolute_difference_in_changes_between_members_as_percent_of_their_mean_size": 2.7}, "HSE06 against r²SCAN+rVV10": {"on_each_member's_sign": {"agree": 3, "disagree": 0}, "on_each_pair's_order": {"agree": 3, "disagree": 0}, "mean_difference": -34.0, "mean_absolute_difference_as_percent_of_the_mean_size": 10.8, "mean_absolute_difference_in_changes_between_members_as_percent_of_their_mean_size": 10.0}}}, {"quantity": "the barrier to one step of the whole wall, in mJ/m²", "methods_and_checks": ["Plane-wave PAW DFT at 0 K in the DFT code. r²SCAN+rVV10, r²SCAN and PBEsol each have their own structures, and the LDA and HSE06 are single points on the first's, scaled to their own lattices. These barriers are for a periodic cell, and none has been checked against a measurement. In AlN eight defects' effects on one changed by 100% of their mean size, on average, in a cell of twice the area."], "members": [{"member": "−3%", "r²SCAN+rVV10": 344.9, "r²SCAN": 344.3, "PBEsol": 332.5, "LDA": 348.8, "HSE06": 345.4}, {"member": "0%", "r²SCAN+rVV10": 297.6, "r²SCAN": 297.7, "PBEsol": 283.5, "LDA": 297.0, "HSE06": 296.8}, {"member": "+3%", "note": "In PBEsol: On the shifted k-mesh the wall's energy differs by +7 mJ/m² (3%).", "r²SCAN+rVV10": 262.5, "r²SCAN": 263.4, "PBEsol": 245.3, "LDA": 256.2, "HSE06": 261.2}], "agreement": {"margin": 2.0, "all methods": {"on_each_member's_sign": {"agree": 3, "disagree": 0}, "on_each_pair's_order": {"agree": 3, "disagree": 0}}, "r²SCAN against r²SCAN+rVV10": {"on_each_member's_sign": {"agree": 3, "disagree": 0}, "on_each_pair's_order": {"agree": 3, "disagree": 0}, "mean_difference": 0.133, "mean_absolute_difference_as_percent_of_the_mean_size": 0.2, "mean_absolute_difference_in_changes_between_members_as_percent_of_their_mean_size": 1.8}, "PBEsol against r²SCAN+rVV10": {"on_each_member's_sign": {"agree": 3, "disagree": 0}, "on_each_pair's_order": {"agree": 3, "disagree": 0}, "mean_difference": -14.6, "mean_absolute_difference_as_percent_of_the_mean_size": 4.8, "mean_absolute_difference_in_changes_between_members_as_percent_of_their_mean_size": 5.8}, "LDA against r²SCAN+rVV10": {"on_each_member's_sign": {"agree": 3, "disagree": 0}, "on_each_pair's_order": {"agree": 3, "disagree": 0}, "mean_difference": -1.0, "mean_absolute_difference_as_percent_of_the_mean_size": 1.2, "mean_absolute_difference_in_changes_between_members_as_percent_of_their_mean_size": 12.4}, "HSE06 against r²SCAN+rVV10": {"on_each_member's_sign": {"agree": 3, "disagree": 0}, "on_each_pair's_order": {"agree": 3, "disagree": 0}, "mean_difference": -0.533, "mean_absolute_difference_as_percent_of_the_mean_size": 0.3, "mean_absolute_difference_in_changes_between_members_as_percent_of_their_mean_size": 2.2}}}]}